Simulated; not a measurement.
{"series": "The ideal strength of WC-type crystals in uniaxial strain normal to (0 0 0 1)", "what_changes": "the crystal", "about": "These values are gathered from the members' own records, and the series may have further members that aren't given here. A pair of members is compared in the methods that have both. The methods disagree on it if two put it in opposite orders, each by more than any stated margin, and it's otherwise too close to tell if one is within that margin. Signs are counted likewise. A percentage is null where the mean size is within the margin. Agreement between methods doesn't show that they're right.", "quantities": [{"quantity": "the peak stress, in GPa", "methods_and_checks": ["The ideal strength is the first peak of the true stress against the engineering strain, along a path that keeps the cell's periodicity and the symmetry that the load leaves. It is an upper bound for a crystal with no defects, and real ones usually fail far below it. Each functional followed its own path in VASP 6.6.1 (a patched build). Values of this sort haven't been checked against measurements."], "members": [{"member": "WC-type TaN", "note": "In r²SCAN the path becomes unstable at about 14.6% strain and 84.4 GPa, which is 72% of its highest stress, by a soft phonon at q = (0, 0.5, 0.5). Beyond that the crystal would leave this path. It may fail there, or turn into a less symmetric form that carries more, which wasn't followed.", "r2SCAN": 116.8, "PBEsol": 113.5, "RPBE": 101.5}, {"member": "WC-type WC", "note": "In r²SCAN the path becomes unstable at about 12.4% strain and 84.0 GPa, which is 75% of its highest stress, by a soft phonon at Γ. Beyond that the crystal would leave this path. It may fail there, or turn into a less symmetric form that carries more, which wasn't followed.", "r2SCAN": 112.0, "PBEsol": 110.0, "RPBE": 100.7}], "agreement": {"margin": 0.2, "all methods": {"on_each_member's_sign": {"agree": 2, "disagree": 0}, "on_each_pair's_order": {"agree": 1, "disagree": 0}}, "PBEsol against r2SCAN": {"on_each_member's_sign": {"agree": 2, "disagree": 0}, "on_each_pair's_order": {"agree": 1, "disagree": 0}, "mean_difference": -2.65, "mean_absolute_difference_as_percent_of_the_mean_size": 2.3, "mean_absolute_difference_in_changes_between_members_as_percent_of_their_mean_size": 27.1}, "RPBE against r2SCAN": {"on_each_member's_sign": {"agree": 2, "disagree": 0}, "on_each_pair's_order": {"agree": 1, "disagree": 0}, "mean_difference": -13.3, "mean_absolute_difference_as_percent_of_the_mean_size": 11.6, "mean_absolute_difference_in_changes_between_members_as_percent_of_their_mean_size": 83.3}}}, {"quantity": "the strain at the peak, in per cent", "methods_and_checks": ["The ideal strength is the first peak of the true stress against the engineering strain, along a path that keeps the cell's periodicity and the symmetry that the load leaves. It is an upper bound for a crystal with no defects, and real ones usually fail far below it. Each functional followed its own path in VASP 6.6.1 (a patched build). Values of this sort haven't been checked against measurements."], "members": [{"member": "WC-type TaN", "note": "In r²SCAN the path becomes unstable at about 14.6% strain and 84.4 GPa, which is 72% of its highest stress, by a soft phonon at q = (0, 0.5, 0.5). Beyond that the crystal would leave this path. It may fail there, or turn into a less symmetric form that carries more, which wasn't followed.", "r2SCAN": 33.0, "PBEsol": 33.0, "RPBE": 33.0}, {"member": "WC-type WC", "note": "In r²SCAN the path becomes unstable at about 12.4% strain and 84.0 GPa, which is 75% of its highest stress, by a soft phonon at Γ. Beyond that the crystal would leave this path. It may fail there, or turn into a less symmetric form that carries more, which wasn't followed.", "r2SCAN": 27.0, "PBEsol": 27.0, "RPBE": 27.0}], "agreement": {"margin": 2.0, "all methods": {"on_each_member's_sign": {"agree": 2, "disagree": 0}, "on_each_pair's_order": {"agree": 1, "disagree": 0}}, "PBEsol against r2SCAN": {"on_each_member's_sign": {"agree": 2, "disagree": 0}, "on_each_pair's_order": {"agree": 1, "disagree": 0}, "mean_difference": 0.0, "mean_absolute_difference_as_percent_of_the_mean_size": 0.0, "mean_absolute_difference_in_changes_between_members_as_percent_of_their_mean_size": 0.0}, "RPBE against r2SCAN": {"on_each_member's_sign": {"agree": 2, "disagree": 0}, "on_each_pair's_order": {"agree": 1, "disagree": 0}, "mean_difference": 0.0, "mean_absolute_difference_as_percent_of_the_mean_size": 0.0, "mean_absolute_difference_in_changes_between_members_as_percent_of_their_mean_size": 0.0}}}]}